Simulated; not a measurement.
{"formula": "K3PtIn3O8", "space_group": "R-3m", "property": "orbital make-up of the electronic states", "method": {"name": "r²SCAN, with Löwdin's projections of the states", "program": "our DFT code", "known_error": "In our tests on 61 crystals, our DFT code and VASP agreed within 0.05 eV on a centre and 1 point on a share nine times in ten, but another choice of orbitals often changes a share by 10 to 60% of itself, and typically moves a centre by 0.1 eV, or by 0.3 for an early metal's d and 0.7 for a metal's p."}, "notes": ["Our DFT code projects the states on free atoms' orbitals, made orthogonal by Löwdin's method, and our own script averages over energy, so counts and shares are approximate.", "A shell's centre is the mean energy of the middle 80% of its filled states, over all its element's atoms, and its marks are the means around their 10% and 90% points. Its count includes its share of the bonds, so a formally empty shell has one too.", "What a shell has below the lowest energy that is counted, as in the 2s bands of N, O and F, is left out, so its count can be short.", "Energies are from the valence-band top, and states are counted down to −12 eV, or −17 for K 3p and In 5s. A shell may have gaps between its marks, so its centre is a mean and needn't be a level. Weight in a distant band can pull a mark far out, and the centre too.", "The shares of the highest filled and the lowest empty state are means over any states that are degenerate with them. Those within 0.3 eV can differ, since a flatter band nearby can outweigh that state.", "The rest of the states lies in shells that aren't named, such as most elements' outer s, or in no orbital, as between the atoms. Most metals' empty p shells aren't projected on, so their neighbours' counts and shares take in part of that weight.", "These states are calculated without spin–orbit coupling, which would split In 5p and Pt 5d.", "The remaining notes are on the crystal's structure and ground state.", "The gap of an oxide of Zn, Cd, In or tetravalent Sn in r²SCAN is often half the real one.", "With spin–orbit coupling a gap in r²SCAN is usually too narrow, so it needn't be nearer the real one than the gap without."], "values": {"filled_shells": {"K 3p": {"electrons_per_atom": 5.9, "centre_eV": -12.66, "lower_mark_eV": -13.2, "upper_mark_eV": -12.4}, "Pt 5d": {"electrons_per_atom": 7.7, "centre_eV": -3.11, "lower_mark_eV": -5.5, "upper_mark_eV": -0.2}, "In 5s": {"electrons_per_atom": 0.6, "centre_eV": -4.77, "lower_mark_eV": -5.8, "upper_mark_eV": -2.2}, "In 5p": {"electrons_per_atom": 0.7, "centre_eV": -3.27, "lower_mark_eV": -5.2, "upper_mark_eV": -1.3}, "O 2p": {"electrons_per_atom": 5.0, "centre_eV": -2.49, "lower_mark_eV": -5.1, "upper_mark_eV": -0.8}}, "shares_within_0.3_eV_of_the_valence_band_top_percent": {"O 2p": 58, "Pt 5d": 37, "In 5p": 1, "In 5s": 1, "the rest": 3}, "shares_within_0.3_eV_of_the_conduction_band_bottom_percent": {"Pt 5d": 40, "O 2p": 31, "In 5p": 12, "In 5s": 1, "the rest": 16}, "shares_of_the_highest_filled_state_percent": {"O 2p": 68, "Pt 5d": 27, "In 5s": 2, "the rest": 3}, "shares_of_the_lowest_empty_state_percent": {"Pt 5d": 40, "O 2p": 28, "In 5p": 15, "the rest": 17}}, "structure": {"cell": {"a": 6.51, "c": 18.417}, "sites": [["K", "9d", 0.5, 0, 0.5], ["Pt", "3a", 0, 0, 0], ["In", "9e", 0.5, 0, 0], ["O", "6c", 0, 0, 0.2722], ["O", "18h", 0.1561, 0.8439, 0.0575]], "relaxed_in": "r²SCAN", "starting_structure": "a guess, made by putting other elements into another crystal's structure, and relaxing or resizing it with learned potentials"}, "ground_state": {"method": "r²SCAN", "program": "our DFT code", "energy_above_hull_meV_per_atom": 0, "magnetic_order": "none"}, "notes_on_the_results": {"notes": ["The highest energy at which K 3p holds most of the states is −12.32 eV, with no empty range between that and the next filled states."]}, "run_times": {"this_property": ["Our DFT code, r²SCAN single point with density of states (15 atoms, 5×5×5 k-mesh, 11×11×11 k-mesh for the density of states): 16 s on 16 vCPUs (Intel Xeon)."]}}